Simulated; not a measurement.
{"formula": "LuCd2SbO6", "space_group": "R3", "property": "band gap", "method": {"name": "HSE06, without phonons or spin–orbit coupling, but for the values that name the coupling", "program": "dft", "known_error": "In our tests on 31 oxides and halides of Zn, Cd, Ga, In, Ge, Sn or Sb, HSE06's gap was nearly always narrower than the measured one, by 0.55 eV on average."}, "notes": ["The change that spin–orbit coupling makes to the gap is from HSE06 made self-consistent with it."], "values": {"band_gap_eV": 3.42, "gap_type": "direct", "valence_top_at": "Γ", "conduction_bottom_at": "Γ", "least_direct_gap_eV": 3.42, "band_gap_with_spin_orbit_eV": 3.41, "least_direct_gap_with_spin_orbit_eV": 3.41}, "structure": {"cell": {"a": 5.567, "c": 14.372}, "sites": [["Lu", "3a", 0, 0, 0], ["Cd", "3a", 0, 0, 0.2251], ["Cd", "3a", 0, 0, 0.7291], ["Sb", "3a", 0, 0, 0.5044], ["O", "9b", 0.0331, 0.6296, 0.2574], ["O", "9b", 0.0606, 0.3414, 0.0982]], "relaxed_in": "r²SCAN", "starting_structure": "a guess, made by putting other elements into another crystal's structure, and relaxing or resizing it with learned potentials"}, "ground_state": {"method": "r²SCAN", "program": "dft", "energy_above_hull_meV_per_atom": 0, "band_gap_eV": 2.38, "band_gap_with_spin_orbit_eV": 2.34, "magnetic_order": "none"}, "run_times": {"this_property": ["HSE06 single point with band energies, 2 runs (10 atoms, bands at 1 k-point): 18 s (3×3×3 k-mesh) and 25 s (4×4×4 k-mesh) on 16 vCPUs (Intel Xeon).", "HSE06+SOC single point with band energies (10 atoms, 3×3×3 k-mesh, bands at 1 k-point): 80 s on 16 vCPUs (Intel Xeon).", "Together these used 33 vCPU-minutes."]}}